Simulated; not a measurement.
{"formula": "RbCuAu2S2", "space_group": "C2/m", "property": "band gap", "method": {"name": "HSE06, without phonons or spin–orbit coupling, but for the values that name the coupling", "program": "dft", "known_error": "In our tests on 80 compounds of Cu or Ag, HSE06 missed the measured gap by 0.35 eV on average, and was usually too narrow."}, "notes": ["HSE06's band edges were sought on its k-mesh, at points where the ground state's bands lie at or near their edges, and where its own levels pointed to a narrower gap. So a place that symmetry doesn't fix is usually taken from those bands, and is only rough.", "The change that spin–orbit coupling makes to the gap is from HSE06 made self-consistent with it.", "Coordinates of k are in the reciprocal axes of the conventional cell."], "structure": {"cell": {"a": 9.322, "b": 6.077, "c": 5.347, "beta": 90.24}, "sites": [["Rb", "2a", 0, 0, 0], ["Cu", "2d", 0, 0.5, 0.5], ["Au", "4f", 0.25, 0.25, 0.5], ["S", "4i", 0.3414, 0, 0.794]], "relaxed_in": "r²SCAN+rVV10", "starting_structure": "a guess, made by putting other elements into another crystal's structure, and relaxing or resizing it with learned potentials"}, "values": {"band_gap_eV": 1.97, "gap_type": "indirect", "valence_top_at": "zone-boundary point k = (0, 0, 0.5)", "conduction_bottom_at": "zone-boundary point k = (1, 0, 0)", "least_direct_gap_eV": 2.59, "least_direct_gap_at": "near k = (0.01, 0, −0.06)", "band_gap_with_spin_orbit_eV": 1.86, "least_direct_gap_with_spin_orbit_eV": 2.45}, "ground_state": {"method": "r²SCAN+rVV10", "program": "dft", "energy_above_hull_meV_per_atom": 17, "band_gap_eV": 1.33, "band_gap_with_spin_orbit_eV": 1.24, "magnetic_order": "none"}, "run_times": {"this_property": ["HSE06 single point with band energies, 2 runs (6 atoms): 13 s (3×3×3 k-mesh, bands at 3 k-points) and 17 s (90 k-points, bands at 4 k-points) on 16 vCPUs (Intel Xeon).", "HSE06+SOC single point with band energies (6 atoms, 3×3×3 k-mesh, bands at 3 k-points): 58 s on 16 vCPUs (Intel Xeon).", "Together these used 23 vCPU-minutes."]}}